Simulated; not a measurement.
{"material": "P-3m1 CaMg₂As₂(0001) on Fm-3m CsH(100)", "family": "junctions of semiconductors and insulators", "design": {"substrate": "CsH", "film": "CaMg2As2", "fit": 1}, "method": "One abrupt interface between two stoichiometric slabs in vacuum, at 0 K, with the film strained to the substrate. Indices are on the axes of each space group's standard setting. Each crystal was relaxed beforehand in r²SCAN+rVV10 in VASP. The learned potential PET-MAD ranked its faces and endings, and with D3 chose the arrangement, and but for magnetic metals and some other magnets set the film's thinning and inner displacements and each slab's far face, which DFT holds as they are. r²SCAN+rVV10 in our DFT code (PAW, 480 eV, dipole correction) relaxed up to 6 Å on each side of the interface, and the same atoms of each slab alone, for up to three pairs of endings. The values are those of the pair with the highest work of separation less the cost of its two cuts, which is the potential's less what the bare slabs gain in DFT. Band edges are those of the unstrained bulk crystals in HSE06, plus any spin–orbit shift from r²SCAN in VASP, lined up by the atoms' potentials in each slab's middle, and followed to the interface along any field there.", "check_against_measurements": {"summary": "The valence offsets were compared with published measurements on 103 pairs, whatever face was measured, and the conduction offsets on 40, many of them derived from measured gaps. They were 0.91 and 0.93 eV off (root mean square). Half of the valence offsets were within 0.38 eV, but 19 missed by over 1 eV, and the worst by 3.9 eV. Sorted afterwards, those with a face that is said to be made neutral by a partly filled plane, or with a warning of a field, did no better than predicting no change, and those with a gap of over 6 eV were about 1.2 eV off. The work and the dipole are unchecked. About a fifth of the library was added after this comparison: most of its magnets, ordered alloys and semimetals, every crystal of over 24 atoms, and those with Pr, Nd or a noble gas.", "properties": {"valence offset": {"bar": "missed, with a mean error in a change of 0.92 eV, against a bar of 0.35 and 1.76 for predicting no change", "least_change_taken_as_resolved": "0.95 eV"}, "conduction offset": {"bar": "missed, with a mean error in a change of 0.70 eV, against a bar of 0.35 and 1.42 for predicting no change", "least_change_taken_as_resolved": "0.95 eV"}}}, "known_limit": "Our DFT code often warns that a k-mesh, which is shifted off Γ, lacks the crystal's symmetry. For 107 bulk crystals with that warning, the HSE06 gaps were within 0.1 eV of VASP's. Its effect on the slabs is untested.", "warnings": ["Nothing tests how far the two crystals would react in time, or whether this interface could be grown. Other faces, endings or oxygen contents can give very different values."], "caution": "Some of these results are doubtful; see the notes after them.", "substrate": {"formula": "CsH", "space_group": "Fm-3m", "lattice_lengths_A": [6.315, 6.315, 6.315], "face": "(100)", "cells_in_the_ending": 1, "outer_planes_before_relaxing": "CsH, CsH at 3.2 Å", "on_the_relaxed_bare_face": "each element's outermost atom lies at a depth of 0.0 Å for Cs and 0.1 Å for H", "hse06_gap_eV": 3.22, "r2scan_rvv10_gap_without_spin_orbit_coupling_eV": 2.56, "spin_orbit_coupling_included": true, "bare_ionisation_energy_eV": 3.61, "bare_electron_affinity_eV": 0.38}, "film": {"formula": "CaMg2As2", "space_group": "P-3m1", "lattice_lengths_A": [4.335, 4.335, 7.099], "face": "(0001)", "cells_in_the_ending": 1, "outer_planes_before_relaxing": "Mg, As at 0.8 Å, Ca at 2.6 Å", "on_the_relaxed_bare_face": "each element's outermost atom lies at a depth of 0.0 Å for Mg, 0.6 Å for As and 2.4 Å for Ca", "note": "The lattice lengths are the unstrained crystal's, and the bare levels the strained film's.", "hse06_gap_eV": 1.84, "r2scan_rvv10_gap_without_spin_orbit_coupling_eV": 1.64, "spin_orbit_coupling_included": true, "bare_ionisation_energy_eV": 4.06, "bare_electron_affinity_eV": 2.22}, "fit": "6 cells of CaMg₂As₂(0001) on 5 of CsH(100), with [11-20] along [011], in 99.7 Å² and 150 atoms; the film is strained by +3.0% and −0.9% in the plane and −0.5% along its normal", "values": {"valence_offset_eV": 1.91, "conduction_offset_eV": 0.53, "work_of_separation_J_per_m2": 0.55, "shortest_distance_across_A": 1.87, "interface_dipole_eV": 2.36, "alignment": "staggered (type II), with the lower conduction edge in CsH and the higher valence edge in CaMg₂As₂"}, "standard_errors": {}, "definitions": {"valence_offset_eV": "The film's valence edge less the substrate's.", "conduction_offset_eV": "The film's conduction edge less the substrate's.", "work_of_separation_J_per_m2": "The energy to part the interface into two relaxed slabs, with the film still strained.", "shortest_distance_across_A": "The shortest distance between an atom of the substrate and one of the film.", "interface_dipole_eV": "How far joining raises the film's levels against the substrate's, from where a common vacuum level puts them."}, "search": ["the learned potential PET-MAD, with D3's dispersion, relaxed 32 placings, and has a work of separation of 0.59 J/m² for this one", "CsH ends, before relaxing and in one cell of its face, in CsH, CsH at 3.2 Å", "CaMg₂As₂ ends, before relaxing and in one cell of its face, in Mg, As at 0.8 Å, Ca at 2.6 Å"], "other_endings": [], "bonding": "shortest distance across 1.87 Å (Mg–H, the film's atom first); contacts within 1.17 times their covalent radii and 0.7 Å of both atoms' shortest: Mg–H 4.0 per nm² at 1.87–1.95 Å, As–Cs 10.0 per nm² at 3.54–4.19 Å, Mg–Cs 4.0 per nm² at 3.55–4.02 Å", "structure": {"cell_A": [[4.465, 0.0, 0.0], [0.0, 22.326, 0.0], [0.0, 0.0, 51.2]], "symbols": "Cs H Cs H Cs H Cs H Cs H Cs H Cs H Cs H Cs H Cs H Cs H Cs H Cs H Cs H Cs H Cs H Cs H Cs H Cs H Cs H Cs H Cs H Cs H Cs H Cs H Cs H Cs H Cs H Cs H Cs H Mg As Ca As Mg Mg As Ca As Mg Mg As Ca As Mg Mg As Ca As Mg Mg As Ca As Mg Mg As Ca As Mg Mg As Ca As Mg Mg As Ca As Mg Mg As Ca As Mg Mg As Ca As Mg Mg As Ca As Mg Mg As Ca As Mg Mg As Ca As Mg Mg As Ca As Mg Mg As Ca As Mg Mg As Ca As Mg Mg As Ca As Mg Mg As Ca As Mg", "substrate_atoms": 60, "positions_from_the_learned_potential_A": [[2.23, 2.23, 6.84], [4.46, 4.46, 6.9], [0.01, 0.01, 9.99], [2.22, 2.23, 9.98], [2.23, 2.23, 13.16], [0.0, 0.0, 13.16], [0.0, 0.0, 16.32], [2.23, 2.23, 16.32], [2.22, 2.3, 19.31], [4.42, 22.2, 19.38], [4.23, 0.62, 22.4], [2.01, 2.67, 22.1], [2.23, 6.7, 6.84], [4.46, 8.92, 6.9], [0.01, 4.47, 9.99], [2.22, 6.7, 9.98], [2.23, 6.7, 13.16], [-0.0, 4.47, 13.16], [-0.0, 4.47, 16.32], [2.23, 6.7, 16.32], [2.25, 6.61, 19.48], [4.45, 4.57, 19.41], [4.25, 4.63, 22.71], [2.02, 6.45, 23.33], [2.23, 11.16, 6.84], [4.46, 13.39, 6.9], [0.01, 8.94, 9.99], [2.22, 11.16, 9.98], [2.23, 11.16, 13.16], [-0.0, 8.93, 13.16], [-0.0, 8.93, 16.32], [2.23, 11.16, 16.32], [2.28, 11.16, 19.26], [4.46, 9.0, 19.67], [1.87, 9.07, 22.62], [4.11, 10.45, 23.38], [2.23, 15.63, 6.84], [4.46, 17.85, 6.9], [0.01, 13.4, 9.99], [2.22, 15.63, 9.98], [2.23, 15.63, 13.16], [-0.0, 13.4, 13.16], [-0.0, 13.4, 16.32], [2.23, 15.63, 16.32], [2.2, 15.54, 19.48], [4.45, 13.34, 19.51], [4.2, 13.07, 22.65], [1.96, 14.61, 23.34], [2.23, 20.09, 6.84], [4.46, 22.32, 6.9], [0.01, 17.87, 9.99], [2.22, 20.09, 9.98], [2.23, 20.09, 13.16], [-0.0, 17.86, 13.16], [-0.0, 17.86, 16.32], [2.23, 20.09, 16.32], [2.2, 20.17, 19.65], [4.39, 17.72, 20.21], [1.99, 17.6, 23.01], [1.99, 21.11, 23.28], [4.19, 15.33, 44.36], [1.96, 14.12, 43.77], [1.97, 16.57, 41.94], [4.2, 15.32, 40.21], [1.96, 14.1, 39.4], [4.2, 15.32, 37.5], [1.96, 14.1, 36.69], [1.96, 16.57, 34.92], [4.2, 15.32, 33.14], [1.96, 14.1, 32.33], [4.2, 15.32, 30.43], [1.96, 14.08, 29.64], [1.97, 16.47, 27.98], [4.19, 15.36, 26.07], [1.96, 14.27, 25.22], [1.96, 11.61, 44.36], [4.19, 10.4, 43.77], [4.2, 12.85, 41.94], [1.96, 11.6, 40.21], [4.2, 10.38, 39.4], [1.96, 11.6, 37.5], [4.2, 10.38, 36.69], [4.2, 12.85, 34.92], [1.96, 11.6, 33.14], [4.2, 10.38, 32.33], [1.96, 11.6, 30.43], [4.19, 10.38, 29.61], [4.19, 12.83, 27.78], [1.93, 11.71, 25.95], [4.16, 10.42, 25.24], [4.19, 7.89, 44.36], [1.96, 6.67, 43.77], [1.97, 9.13, 41.94], [4.2, 7.88, 40.21], [1.96, 6.66, 39.4], [4.2, 7.87, 37.5], [1.96, 6.66, 36.69], [1.96, 9.13, 34.92], [4.2, 7.88, 33.14], [1.96, 6.66, 32.33], [4.2, 7.87, 30.43], [1.96, 6.67, 29.64], [1.96, 9.14, 27.75], [4.22, 7.87, 25.98], [1.99, 6.6, 25.2], [1.96, 4.17, 44.36], [4.19, 2.95, 43.77], [4.2, 5.41, 41.94], [1.96, 4.16, 40.21], [4.2, 2.94, 39.4], [1.96, 4.15, 37.5], [4.2, 2.94, 36.69], [4.2, 5.41, 34.92], [1.96, 4.16, 33.14], [4.2, 2.94, 32.33], [1.96, 4.15, 30.43], [4.2, 2.93, 29.61], [4.2, 5.51, 27.86], [1.96, 4.13, 26.13], [4.19, 2.85, 25.83], [4.19, 0.45, 44.36], [1.96, 21.56, 43.77], [1.97, 1.69, 41.94], [4.2, 0.44, 40.21], [1.96, 21.55, 39.4], [4.2, 0.43, 37.5], [1.96, 21.54, 36.69], [1.96, 1.69, 34.92], [4.2, 0.43, 33.14], [1.96, 21.55, 32.33], [4.2, 0.43, 30.43], [1.96, 21.54, 29.68], [1.96, 1.59, 27.89], [4.21, 0.32, 26.06], [1.98, 21.41, 25.15], [1.96, 19.05, 44.36], [4.19, 17.84, 43.77], [4.2, 20.29, 41.94], [1.96, 19.04, 40.21], [4.2, 17.82, 39.4], [1.96, 19.04, 37.5], [4.2, 17.82, 36.69], [4.2, 20.29, 34.92], [1.96, 19.04, 33.14], [4.2, 17.82, 32.33], [1.96, 19.04, 30.43], [4.2, 17.82, 29.63], [4.2, 20.41, 27.98], [1.97, 19.07, 26.32], [4.2, 17.86, 26.06]], "relaxed_positions_A": [[2.23, 2.23, 6.84], [4.46, 4.46, 6.9], [0.01, 0.01, 9.99], [2.22, 2.23, 9.98], [2.23, 2.23, 13.16], [0.0, 0.0, 13.16], [0.0, 0.0, 16.32], [2.23, 2.23, 16.32], [2.21, 2.25, 19.29], [4.42, 22.21, 19.34], [4.27, 0.72, 22.42], [2.03, 2.7, 22.01], [2.23, 6.7, 6.84], [4.46, 8.92, 6.9], [0.01, 4.47, 9.99], [2.22, 6.7, 9.98], [2.23, 6.7, 13.16], [0.0, 4.47, 13.16], [0.0, 4.47, 16.32], [2.23, 6.7, 16.32], [2.19, 6.54, 19.64], [4.42, 4.54, 19.31], [4.26, 4.63, 22.75], [2.02, 6.44, 23.26], [2.23, 11.16, 6.84], [4.46, 13.39, 6.9], [0.01, 8.94, 9.99], [2.22, 11.16, 9.98], [2.23, 11.16, 13.16], [0.0, 8.93, 13.16], [0.0, 8.93, 16.32], [2.23, 11.16, 16.32], [2.25, 11.12, 19.35], [4.47, 8.96, 19.54], [1.89, 9.09, 22.67], [4.13, 10.48, 23.34], [2.23, 15.63, 6.84], [4.46, 17.85, 6.9], [0.01, 13.4, 9.99], [2.22, 15.63, 9.98], [2.23, 15.63, 13.16], [0.0, 13.4, 13.16], [0.0, 13.4, 16.32], [2.23, 15.63, 16.32], [2.2, 15.53, 19.6], [4.46, 13.33, 19.41], [4.23, 13.1, 22.66], [1.99, 14.64, 23.28], [2.23, 20.09, 6.84], [4.46, 22.32, 6.9], [0.01, 17.87, 9.99], [2.22, 20.09, 9.98], [2.23, 20.09, 13.16], [0.0, 17.86, 13.16], [0.0, 17.86, 16.32], [2.23, 20.09, 16.32], [2.18, 20.2, 19.86], [4.42, 17.73, 20.05], [1.98, 17.58, 23.08], [2.01, 21.08, 23.21], [4.2, 15.34, 44.36], [1.97, 14.12, 43.77], [1.97, 16.58, 41.94], [4.2, 15.33, 40.21], [1.97, 14.11, 39.4], [4.2, 15.32, 37.5], [1.97, 14.11, 36.69], [1.97, 16.58, 34.92], [4.2, 15.32, 33.14], [1.97, 14.11, 32.33], [4.2, 15.32, 30.43], [1.97, 14.09, 29.63], [1.97, 16.47, 27.97], [4.21, 15.38, 26.01], [1.98, 14.27, 25.19], [1.97, 11.62, 44.36], [4.2, 10.4, 43.77], [4.21, 12.86, 41.94], [1.97, 11.61, 40.21], [4.2, 10.39, 39.4], [1.97, 11.6, 37.5], [4.2, 10.39, 36.69], [4.2, 12.85, 34.92], [1.97, 11.6, 33.14], [4.2, 10.39, 32.33], [1.97, 11.6, 30.43], [4.2, 10.39, 29.59], [4.19, 12.84, 27.76], [1.94, 11.72, 25.89], [4.17, 10.43, 25.21], [4.2, 7.89, 44.36], [1.97, 6.68, 43.77], [1.97, 9.14, 41.94], [4.2, 7.88, 40.21], [1.97, 6.67, 39.4], [4.2, 7.88, 37.5], [1.97, 6.67, 36.69], [1.97, 9.13, 34.92], [4.2, 7.88, 33.14], [1.97, 6.67, 32.33], [4.2, 7.88, 30.43], [1.97, 6.68, 29.62], [1.96, 9.15, 27.73], [4.22, 7.89, 25.91], [2.0, 6.6, 25.16], [1.97, 4.17, 44.36], [4.2, 2.96, 43.77], [4.21, 5.41, 41.94], [1.97, 4.16, 40.21], [4.2, 2.95, 39.4], [1.97, 4.16, 37.5], [4.2, 2.94, 36.69], [4.2, 5.41, 34.92], [1.97, 4.16, 33.14], [4.2, 2.95, 32.33], [1.97, 4.16, 30.43], [4.2, 2.94, 29.59], [4.21, 5.52, 27.84], [1.97, 4.13, 26.08], [4.2, 2.86, 25.82], [4.2, 0.45, 44.36], [1.97, 21.56, 43.77], [1.97, 1.69, 41.94], [4.2, 0.44, 40.21], [1.97, 21.55, 39.4], [4.2, 0.44, 37.5], [1.97, 21.55, 36.69], [1.97, 1.69, 34.92], [4.2, 0.44, 33.14], [1.97, 21.55, 32.33], [4.2, 0.44, 30.43], [1.97, 21.55, 29.67], [1.97, 1.59, 27.89], [4.22, 0.33, 26.01], [1.99, 21.41, 25.12], [1.97, 19.06, 44.36], [4.2, 17.84, 43.77], [4.21, 20.3, 41.94], [1.97, 19.05, 40.21], [4.2, 17.83, 39.4], [1.97, 19.04, 37.5], [4.2, 17.83, 36.69], [4.2, 20.3, 34.92], [1.97, 19.05, 33.14], [4.2, 17.83, 32.33], [1.97, 19.04, 30.43], [4.2, 17.83, 29.6], [4.21, 20.44, 27.95], [1.97, 19.08, 26.29], [4.2, 17.88, 26.09]], "largest_force_eV_per_A": 0.053}, "notes_on_the_results": {"warnings": ["The joined cell has rearranged, moving an atom of H in CsH by 2.1 Å, and another search could end elsewhere."]}, "run_times": ["structure search with the learned potential PET-MAD and D3 (150 atoms): 152 s on 16 vCPUs (Intel Xeon).", "r²SCAN+rVV10 potentials and edges of a bulk crystal in our DFT code, 2 runs (2 to 5 atoms): 3 to 8 s each on 16 vCPUs (AMD EPYC).", "HSE06 band edges of a bulk crystal in our DFT code, 2 runs (2 to 5 atoms): 4 to 8 s each on 16 vCPUs (AMD EPYC).", "r²SCAN+rVV10 relaxation of a slab in our DFT code, 3 runs (60 to 150 atoms): 26 to 1,507 s each on 16 vCPUs (AMD EPYC, Intel Xeon).", "r²SCAN+rVV10 single point of a slab in our DFT code, 3 runs (60 to 150 atoms): 88 to 314 s each on 16 vCPUs (AMD EPYC, Intel Xeon)."]}